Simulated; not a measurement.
{"formula": "FrZnCmSe3", "space_group": "Cmcm", "property": "Bader charges", "method": {"name": "r²SCAN+rVV10, with Bader's analysis of the density", "program": "our DFT code", "known_error": "In our tests on over 100 crystals, our DFT code's and VASP's mean charges of an element differed by 0.01 e in the median, and by about 0.3 e at most, in perchlorates, where our DFT code's match a calculation with all the electrons."}, "notes": ["A Bader charge is not an oxidation state: in a salt it's usually smaller, and in an alloy it also counts how the atoms share the space.", "Our own script averages the atoms' charges, and gives any maximum of the density on a bond between two like atoms of a non-metal or metalloid to those atoms.", "The values leave out spin–orbit coupling.", "The remaining notes are on the crystal's structure and ground state.", "Nearly all the compounds of Cm and Fr from which the hull is built are copies of like elements' compounds, so a missing competing phase is likelier than usual.", "The gap in r²SCAN+rVV10 is typically 20 to 30% too narrow, by our tests.", "With spin–orbit coupling a gap in r²SCAN+rVV10 is usually too narrow, so it needn't be nearer the real one than the gap without.", "r²SCAN+rVV10 can choose the wrong magnetic order, or give one to a crystal that really has none."], "caution": "The crystal's structure or ground state is in some doubt; see the notes after the results.", "structure": {"cell": {"a": 4.196, "b": 16.098, "c": 11.111}, "sites": [["Fr", "4c", 0, 0.2604, 0.25], ["Zn", "4c", 0, 0.5412, 0.25], ["Cm", "4a", 0, 0, 0], ["Se", "4c", 0, 0.9482, 0.25], ["Se", "8f", 0, 0.3815, 0.5621]], "relaxed_in": "r²SCAN+rVV10", "starting_structure": "a guess, made by putting other elements into another crystal's structure, with its cell estimated from like compounds, by learned potentials and a fit to DFT's volumes"}, "values": {"mean_charges_e": {"Fr": 0.82, "Zn": 0.73, "Cm": 1.77, "Se": -1.1}, "mean_basin_volumes_Å3": {"Fr": 42.2, "Zn": 14.5, "Cm": 20.1, "Se": 36.9}}, "ground_state": {"method": "r²SCAN+rVV10", "program": "our DFT code", "energy_above_hull_meV_per_atom": 0, "magnetic_order": "antiferromagnetic"}, "notes_on_the_results": {"notes": ["The remaining notes are on the crystal's structure and ground state.", "The ground state's band edges weren't searched for again with spin–orbit coupling, so its gap with that may be too wide."]}, "run_times": {"this_property": ["Our DFT code, r²SCAN+rVV10 single point with Bader charges (24 atoms, 72 k-points, spin-polarised): 4.3 min on 16 vCPUs (Intel Xeon)."]}}